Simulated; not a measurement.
{"material": "Imm2 Cu₂SnTe₃(010) on I-42d CuAlS₂(110)", "family": "metals on semiconductors and insulators", "design": {"substrate": "CuAlS2", "film": "Cu2SnTe3", "fit": 1}, "method": "One abrupt interface between two stoichiometric slabs in vacuum, at 0 K, with the film strained to the substrate. Indices are on the axes of each space group's standard setting. Each crystal was relaxed beforehand in r²SCAN+rVV10 in VASP. The learned potential PET-MAD ranked its faces and endings, and with D3 chose the arrangement, and but for magnetic metals and some other magnets set the film's thinning and inner displacements and each slab's far face, which DFT holds as they are. r²SCAN+rVV10 in our DFT code (PAW, 480 eV, dipole correction) relaxed up to 6 Å on each side of the interface, and the same atoms of each slab alone, for up to three pairs of endings. The values are those of the pair with the highest work of separation less the cost of its two cuts, which is the potential's less what the bare slabs gain in DFT. Band edges are those of the unstrained bulk crystals in HSE06, plus any spin–orbit shift from r²SCAN in VASP, lined up by the atoms' potentials in each slab's middle, and followed to the interface along any field there.", "check_against_measurements": {"summary": "The barriers were compared with published measurements on 249 pairs, whatever face was measured and with a pair's two barriers related by its measured gap, and were 0.45 eV off for electrons and 0.53 for holes (root mean square), with the largest misses on wide gaps. Their differences between two substrates under one metal beat predicting none, though for electrons only narrowly without the gaps of over 5 eV, but those between two metals on one substrate didn't: they were 0.44 eV off against 0.38, though 70% of those measured at 0.2 eV or more had the right sign. The works were compared with those of 62 pairs, mostly from liquid drops on ceramics or glass and then raised by 28% (the median by which the solid metals' calculated surface energies exceed their liquids' measured surface tensions), and were 0.76 J/m² too high on average, most of all on nitrides, SiC and diamond, and their differences were worse than predicting none (1.04 against 0.54 J/m²). The dipole is unchecked. Where two metals' barriers were calculated to differ by 0.65 eV or more, the measured difference was typically a third of that, so a ranking of metals is the calculation's, and may not hold in real contacts. The 25 electron barriers that were calculated at 0.6 eV or less, with 1.5 eV or more for holes, were 0.5 eV too low on average. About a fifth of the library was added after this comparison: most of its magnets, ordered alloys and semimetals, every crystal of over 24 atoms, and those with Pr, Nd or a noble gas. Eleven electron barriers with those metals, seven of them Cr's, were then 0.77 eV off, or 0.43 without Cr on BN, which was 2.2 eV too low. Three more were stopped unfinished.", "properties": {"electron barrier": {"bar": "missed, with an error in a change of substrate of 0.63 eV, against a bar of 0.40 and 1.31 for predicting no change", "least_change_taken_as_resolved": "0.65 eV"}, "hole barrier": {"bar": "missed, with an error in a change of substrate of 0.80 eV, against a bar of 0.40 and 1.71 for predicting no change", "least_change_taken_as_resolved": "0.8 eV"}}, "failed": {"a barrier's change between two metals on one substrate": "an error of 0.44 eV, against a bar of 0.40 and 0.38 for predicting no change", "work of separation": "an error in a change of 1.04 J/m², against a bar of 0.45 and 0.54 for predicting no change"}}, "known_limit": "Against measurements of liquid metals on crystals with a gap, this method's works of separation did worse than predicting no change. They are those of ideal, clean faces, and can be many times the measured ones, above all on diamond, SiC and nitrides. Our DFT code often warns that a k-mesh, which is shifted off Γ, lacks the crystal's symmetry. For 107 bulk crystals with that warning, the HSE06 gaps were within 0.1 eV of VASP's. Its effect on the slabs is untested.", "warnings": ["Nothing tests how far the two crystals would react in time, or whether this interface could be grown. Other faces, endings or oxygen contents can give very different values."], "caution": "Some of these results are doubtful; see the notes after them.", "substrate": {"formula": "CuAlS2", "space_group": "I-42d", "lattice_lengths_A": [5.277, 5.277, 10.446], "face": "(110)", "cells_in_the_ending": 1, "outer_planes_before_relaxing": "CuAlS₂, CuAlS₂ at 1.9 Å", "on_the_relaxed_bare_face": "each element's outermost atom lies at a depth of 0.0 Å for S, 0.9 Å for Cu and 0.9 Å for Al", "hse06_gap_eV": 3.14, "r2scan_rvv10_gap_without_spin_orbit_coupling_eV": 2.24, "spin_orbit_coupling_included": true, "bare_ionisation_energy_eV": 6.41, "bare_electron_affinity_eV": 3.27}, "film": {"formula": "Cu2SnTe3", "space_group": "Imm2", "lattice_lengths_A": [4.349, 12.919, 6.039], "face": "(010)", "cells_in_the_ending": 1, "outer_planes_before_relaxing": "CuTe, SnTe at 2.3 Å", "on_the_relaxed_bare_face": "each element's outermost atom lies at a depth of 0.0 Å for Te, 0.8 Å for Cu and 2.4 Å for Sn", "note": "The lattice lengths are the unstrained crystal's, and the bare levels the strained film's.", "bare_work_function_eV": 4.47}, "fit": "3 cells of Cu₂SnTe₃(010) on 2 of CuAlS₂(110), with [10-1] along [1-10], in 78.0 Å² and 116 atoms; the film is strained by +0.7% and −1.7% in the plane and +0.4% along its normal", "values": {"electron_barrier_eV": 2.01, "hole_barrier_eV": 1.13, "work_of_separation_J_per_m2": 0.35, "shortest_distance_across_A": 2.28, "interface_dipole_eV": -0.81}, "standard_errors": {}, "definitions": {"electron_barrier_eV": "The substrate's conduction edge less the Fermi level.", "hole_barrier_eV": "The Fermi level less the substrate's valence edge.", "work_of_separation_J_per_m2": "The energy to part the interface into two relaxed slabs, with the film still strained.", "shortest_distance_across_A": "The shortest distance between an atom of the substrate and one of the film.", "interface_dipole_eV": "How far joining raises the film's levels against the substrate's, from where a common vacuum level puts them."}, "search": ["the learned potential PET-MAD, with D3's dispersion, relaxed 32 placings, and has a work of separation of 0.40 J/m² for this one", "CuAlS₂ ends, before relaxing and in one cell of its face, in CuAlS₂, CuAlS₂ at 1.9 Å", "Cu₂SnTe₃ ends, before relaxing and in one cell of its face, in CuTe, SnTe at 2.3 Å"], "other_endings": [], "bonding": "shortest distance across 2.28 Å (Cu–S, the film's atom first); contacts within 1.17 times their covalent radii and 0.7 Å of both atoms' shortest: Cu–S 2.6 per nm² at 2.28–2.39 Å, Cu–Cu 1.3 per nm² at 2.63 Å, Te–Al 2.6 per nm² at 2.80–2.82 Å", "structure": {"cell_A": [[4.338, 6.073, 0.0], [-8.5, 6.073, 0.0], [0.0, 0.0, 44.8]], "symbols": "S Cu Al S S Cu Al S S Cu Al S S Cu Al S S Cu Al S S Cu Al S S Cu Al S S Cu Al S S Cu Al S S Cu Al S S Cu Al S S Cu Al S S Cu Al S S Cu Al S S Cu Al S S Cu Al S S Cu Al S S Cu Al S S Cu Al S S Cu Al S Te Cu Sn Te Cu Te Te Cu Sn Te Cu Te Te Cu Sn Te Cu Te Te Cu Sn Te Cu Te Te Cu Sn Te Cu Te Te Cu Sn Te Cu Te", "substrate_atoms": 80, "positions_from_the_learned_potential_A": [[-1.0, 5.33, 7.05], [-5.64, 6.25, 7.96], [-3.41, 9.49, 7.97], [-5.28, 8.42, 7.42], [0.04, 2.18, 9.23], [-1.89, 5.83, 9.07], [2.13, 3.02, 9.25], [2.25, 5.28, 9.32], [-5.29, 8.34, 11.11], [-3.12, 9.09, 11.07], [-5.27, 6.08, 11.11], [-0.98, 5.32, 11.14], [2.21, 5.33, 12.96], [2.17, 3.04, 12.99], [-2.08, 6.07, 12.99], [0.01, 2.26, 13.01], [-1.03, 5.29, 14.83], [-5.29, 6.07, 14.85], [-3.12, 9.11, 14.85], [-5.25, 8.37, 14.88], [0.04, 2.3, 16.69], [-2.08, 6.07, 16.72], [2.17, 3.04, 16.72], [2.18, 5.29, 16.74], [-5.28, 8.33, 18.56], [-3.12, 9.11, 18.58], [-5.29, 6.07, 18.58], [-1.0, 5.33, 18.61], [2.22, 5.32, 20.46], [-6.25, 9.08, 20.54], [-2.08, 6.11, 20.44], [0.08, 2.24, 20.37], [-0.91, 5.32, 22.19], [-5.12, 6.01, 22.52], [-3.15, 9.12, 22.31], [-5.27, 8.32, 22.49], [-0.22, 2.38, 23.94], [3.95, 6.2, 23.7], [1.92, 2.97, 24.24], [2.2, 5.15, 24.56], [-7.42, 5.33, 7.05], [0.78, 6.25, 7.96], [-1.33, 3.42, 7.97], [-3.2, 2.35, 7.42], [-2.04, 8.26, 9.23], [-3.97, 11.91, 9.07], [0.05, 9.09, 9.25], [-4.16, 5.28, 9.32], [1.13, 8.34, 11.11], [-1.04, 3.02, 11.07], [1.15, 6.08, 11.11], [-7.4, 5.32, 11.14], [-4.21, 5.33, 12.96], [0.09, 9.11, 12.99], [4.34, 6.07, 12.99], [-2.07, 8.33, 13.01], [-3.11, 11.37, 14.83], [1.13, 6.07, 14.85], [-1.04, 3.04, 14.85], [-3.17, 2.3, 14.88], [-2.04, 8.37, 16.69], [4.34, 6.07, 16.72], [0.09, 9.11, 16.72], [-4.24, 5.29, 16.74], [1.14, 8.33, 18.56], [-1.04, 3.04, 18.58], [1.13, 6.07, 18.58], [-7.42, 5.33, 18.61], [-4.22, 5.34, 20.46], [0.05, 9.11, 20.43], [-8.48, 6.07, 20.46], [-2.11, 8.36, 20.43], [-7.38, 5.31, 22.3], [1.39, 6.02, 22.56], [-1.1, 3.08, 22.08], [1.15, 8.33, 22.28], [-1.92, 8.25, 23.93], [-2.43, 6.07, 23.64], [-4.2, 3.02, 24.17], [-4.26, 5.22, 24.5], [3.43, 4.88, 37.75], [1.29, 3.79, 37.02], [3.45, 6.18, 35.34], [1.32, 8.05, 35.27], [-3.0, 3.33, 33.09], [-5.08, 10.78, 32.98], [1.3, 7.76, 31.1], [3.43, 6.37, 31.01], [1.37, 3.15, 28.73], [3.39, 5.15, 28.72], [3.44, 6.27, 26.29], [-7.03, 7.47, 26.48], [-0.85, 4.88, 37.75], [-2.99, 3.79, 37.02], [-0.83, 6.18, 35.34], [-2.96, 8.05, 35.27], [-2.95, 9.4, 33.09], [-0.86, 4.7, 32.98], [-2.95, 7.67, 31.27], [-0.8, 6.33, 31.0], [-3.06, 3.21, 28.78], [-0.83, 4.97, 28.79], [-0.95, 6.84, 27.13], [1.24, 7.83, 26.37], [-5.13, 4.88, 37.75], [-2.93, 9.86, 37.02], [-5.11, 6.18, 35.34], [1.26, 1.97, 35.27], [1.27, 3.33, 33.09], [-5.14, 4.7, 32.98], [-7.25, 7.76, 31.1], [-5.12, 6.38, 31.05], [-3.02, 9.33, 29.08], [-5.15, 5.05, 28.83], [-4.83, 6.14, 26.52], [-3.11, 8.03, 26.74]], "relaxed_positions_A": [[-1.0, 5.33, 7.05], [-5.64, 6.25, 7.96], [-3.41, 9.49, 7.97], [-5.28, 8.42, 7.42], [0.04, 2.18, 9.23], [-1.89, 5.83, 9.07], [2.13, 3.02, 9.25], [2.25, 5.28, 9.32], [-5.29, 8.34, 11.11], [-3.12, 9.09, 11.07], [-5.27, 6.08, 11.11], [-0.98, 5.32, 11.14], [2.21, 5.33, 12.96], [2.17, 3.04, 12.99], [-2.08, 6.07, 12.99], [0.01, 2.26, 13.01], [-1.03, 5.29, 14.83], [-5.29, 6.07, 14.85], [-3.12, 9.11, 14.85], [-5.25, 8.37, 14.88], [0.04, 2.3, 16.69], [-2.08, 6.07, 16.72], [2.17, 3.04, 16.72], [2.18, 5.29, 16.74], [-5.28, 8.33, 18.56], [-3.12, 9.11, 18.58], [-5.29, 6.07, 18.58], [-1.0, 5.33, 18.61], [2.22, 5.33, 20.46], [-6.26, 9.09, 20.54], [-2.08, 6.12, 20.43], [0.07, 2.25, 20.38], [-0.91, 5.33, 22.2], [-5.14, 6.01, 22.5], [-3.14, 9.12, 22.32], [-5.27, 8.32, 22.49], [-0.23, 2.4, 23.97], [3.92, 6.22, 23.73], [1.91, 2.98, 24.22], [2.17, 5.17, 24.58], [-7.42, 5.33, 7.05], [0.78, 6.25, 7.96], [-1.33, 3.42, 7.97], [-3.2, 2.35, 7.42], [-2.04, 8.26, 9.23], [-3.97, 11.91, 9.07], [0.05, 9.09, 9.25], [-4.16, 5.28, 9.32], [1.13, 8.34, 11.11], [-1.04, 3.02, 11.07], [1.15, 6.08, 11.11], [-7.4, 5.32, 11.14], [-4.21, 5.33, 12.96], [0.09, 9.11, 12.99], [4.34, 6.07, 12.99], [-2.07, 8.33, 13.01], [-3.11, 11.37, 14.83], [1.13, 6.07, 14.85], [-1.04, 3.04, 14.85], [-3.17, 2.3, 14.88], [-2.04, 8.37, 16.69], [4.34, 6.07, 16.72], [0.09, 9.11, 16.72], [-4.24, 5.29, 16.74], [1.14, 8.33, 18.56], [-1.04, 3.04, 18.58], [1.13, 6.07, 18.58], [-7.42, 5.33, 18.61], [-4.21, 5.35, 20.46], [0.05, 9.12, 20.43], [-8.48, 6.06, 20.46], [-2.12, 8.37, 20.44], [-7.4, 5.32, 22.31], [1.37, 6.03, 22.55], [-1.1, 3.09, 22.09], [1.15, 8.34, 22.29], [-1.92, 8.28, 23.96], [-2.42, 6.08, 23.66], [-4.2, 3.06, 24.15], [-4.27, 5.25, 24.5], [3.43, 4.88, 37.75], [1.29, 3.79, 37.01], [3.45, 6.18, 35.34], [1.32, 8.04, 35.27], [-3.0, 3.33, 33.09], [-5.08, 10.78, 32.97], [1.31, 7.75, 31.13], [3.44, 6.36, 31.0], [1.37, 3.1, 28.73], [3.38, 5.12, 28.73], [3.42, 6.23, 26.31], [-7.04, 7.44, 26.49], [-0.85, 4.88, 37.75], [-2.99, 3.79, 37.01], [-0.83, 6.18, 35.34], [-2.96, 8.04, 35.27], [-2.94, 9.4, 33.09], [-0.86, 4.7, 32.97], [-2.95, 7.66, 31.29], [-0.8, 6.33, 30.99], [-3.07, 3.2, 28.8], [-0.82, 4.96, 28.79], [-0.89, 6.85, 27.17], [1.27, 7.85, 26.38], [-5.13, 4.88, 37.75], [-2.93, 9.86, 37.01], [-5.11, 6.18, 35.34], [1.26, 1.97, 35.27], [1.28, 3.33, 33.09], [-5.14, 4.7, 32.97], [-7.26, 7.75, 31.13], [-5.13, 6.38, 31.05], [-3.01, 9.31, 29.1], [-5.14, 5.06, 28.85], [-4.85, 6.1, 26.54], [-3.1, 7.95, 26.8]], "largest_force_eV_per_A": 0.056}, "notes_on_the_results": {"warnings": ["Cu₂SnTe₃ has few states at its Fermi level, which its faces, strain or doping can therefore move, and it's calculated without spin–orbit coupling."]}, "run_times": ["structure search with the learned potential PET-MAD and D3 (116 atoms): 172 s on 16 vCPUs (Intel Xeon).", "r²SCAN+rVV10 potentials and edges of a bulk crystal in our DFT code (8 atoms): 6 s on 16 vCPUs (AMD EPYC).", "HSE06 band edges of a bulk crystal in our DFT code (8 atoms): 15 s on 16 vCPUs (AMD EPYC).", "r²SCAN+rVV10 relaxation of a slab in our DFT code, 3 runs (36 to 116 atoms): 51 to 251 s each on 16 vCPUs (Intel Xeon).", "r²SCAN+rVV10 single point of a slab in our DFT code (116 atoms): 302 s on 60 vCPUs (Intel Xeon).", "r²SCAN+rVV10 single point of a slab in our DFT code, 2 runs (36 to 80 atoms): 135 to 236 s each on 16 vCPUs (Intel Xeon)."]}